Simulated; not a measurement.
{"material": "P-3m1 Mg₃Nb₆O₁₁(0001) on P6₃mc AlN(10-10)", "family": "junctions of semiconductors and insulators", "design": {"substrate": "AlN", "film": "Mg3Nb6O11", "fit": 1}, "method": "One abrupt interface between two stoichiometric slabs in vacuum, at 0 K, with the film strained to the substrate. Indices are on the axes of each space group's standard setting. Each crystal was relaxed beforehand in r²SCAN+rVV10 in VASP. The learned potential PET-MAD ranked its faces and endings, and with D3 chose the arrangement, and but for magnetic metals and some other magnets set the film's thinning and inner displacements and each slab's far face, which DFT holds as they are. r²SCAN+rVV10 in our DFT code (PAW, 480 eV, dipole correction) relaxed up to 6 Å on each side of the interface, and the same atoms of each slab alone, for up to three pairs of endings. The values are those of the pair with the highest work of separation less the cost of its two cuts, which is the potential's less what the bare slabs gain in DFT. Band edges are those of the unstrained bulk crystals in HSE06, plus any spin–orbit shift from r²SCAN in VASP, lined up by the atoms' potentials in each slab's middle, and followed to the interface along any field there.", "check_against_measurements": {"summary": "The valence offsets were compared with published measurements on 103 pairs, whatever face was measured, and the conduction offsets on 40, many of them derived from measured gaps. They were 0.91 and 0.93 eV off (root mean square). Half of the valence offsets were within 0.38 eV, but 19 missed by over 1 eV, and the worst by 3.9 eV. Sorted afterwards, those with a face that is said to be made neutral by a partly filled plane, or with a warning of a field, did no better than predicting no change, and those with a gap of over 6 eV were about 1.2 eV off. The work and the dipole are unchecked. About a fifth of the library was added after this comparison: most of its magnets, ordered alloys and semimetals, every crystal of over 24 atoms, and those with Pr, Nd or a noble gas.", "properties": {"valence offset": {"bar": "missed, with a mean error in a change of 0.92 eV, against a bar of 0.35 and 1.76 for predicting no change", "least_change_taken_as_resolved": "0.95 eV"}, "conduction offset": {"bar": "missed, with a mean error in a change of 0.70 eV, against a bar of 0.35 and 1.42 for predicting no change", "least_change_taken_as_resolved": "0.95 eV"}}}, "warnings": ["Nothing tests how far the two crystals would react in time, or whether this interface could be grown. Other faces, endings or oxygen contents can give very different values."], "caution": "Some of these results are doubtful; see the notes after them.", "substrate": {"formula": "AlN", "space_group": "P6_3mc", "lattice_lengths_A": [3.102, 3.102, 4.972], "face": "(10-10)", "cells_in_the_ending": 1, "outer_planes_before_relaxing": "AlN, AlN at 0.9 Å, AlN at 2.7 Å", "on_the_relaxed_bare_face": "each element's outermost atom lies at a depth of 0.0 Å for N and 0.2 Å for Al", "hse06_gap_eV": 5.64, "r2scan_rvv10_gap_without_spin_orbit_coupling_eV": 4.88, "spin_orbit_coupling_included": false, "bare_ionisation_energy_eV": 6.85, "bare_electron_affinity_eV": 1.21}, "film": {"formula": "Mg3Nb6O11", "space_group": "P-3m1", "lattice_lengths_A": [6.031, 6.031, 7.445], "face": "(0001)", "cells_in_the_ending": 2, "outer_planes_before_relaxing": "Mg, Mg₂ at 0.6 Å, O₈ at 1.3 Å, Nb₆ at 2.6 Å", "on_the_relaxed_bare_face": "each element's outermost atom lies at a depth of 0.0 Å for Mg, 1.2 Å for O and 2.5 Å for Nb", "note": "The lattice lengths are the unstrained crystal's, and the bare levels the strained film's.", "hse06_gap_eV": 1.18, "r2scan_rvv10_gap_without_spin_orbit_coupling_eV": 0.48, "spin_orbit_coupling_included": true, "bare_ionisation_energy_eV": 3.97, "bare_electron_affinity_eV": 2.79}, "fit": "2 cells of Mg₃Nb₆O₁₁(0001) on 4 of AlN(10-10), with [2-1-10] along [1-210], in 61.7 Å² and 232 atoms; the film is strained by +2.9% and −4.8% in the plane and +0.9% along its normal", "values": {"valence_offset_eV": 1.23, "conduction_offset_eV": -3.23, "work_of_separation_J_per_m2": 2.53, "shortest_distance_across_A": 1.86, "interface_dipole_eV": -1.65, "alignment": "straddling (type I), with the lower conduction edge in Mg₃Nb₆O₁₁ and the higher valence edge in Mg₃Nb₆O₁₁"}, "standard_errors": {}, "definitions": {"valence_offset_eV": "The film's valence edge less the substrate's.", "conduction_offset_eV": "The film's conduction edge less the substrate's.", "work_of_separation_J_per_m2": "The energy to part the interface into two relaxed slabs, with the film still strained.", "shortest_distance_across_A": "The shortest distance between an atom of the substrate and one of the film.", "interface_dipole_eV": "How far joining raises the film's levels against the substrate's, from where a common vacuum level puts them."}, "search": ["the learned potential PET-MAD, with D3's dispersion, relaxed 32 placings, and has a work of separation of 2.56 J/m² for this one", "AlN ends, before relaxing and in one cell of its face, in AlN, AlN at 0.9 Å, AlN at 2.7 Å", "Mg₃Nb₆O₁₁(0001) is made neutral by a partly filled outer plane, and ends, before relaxing and in 2 cells of its face, in Mg, Mg₂ at 0.6 Å, O₈ at 1.3 Å, Nb₆ at 2.6 Å"], "other_endings": [], "bonding": "shortest distance across 1.86 Å (Mg–N, the film's atom first); contacts within 1.17 times their covalent radii and 0.7 Å of both atoms' shortest: Mg–N 4.9 per nm² at 1.86–1.96 Å, O–Al 6.5 per nm² at 1.94–2.04 Å", "structure": {"cell_A": [[6.203, 0.0, 0.0], [0.0, 9.944, 0.0], [0.0, 0.0, 53.76]], "symbols": "Al N Al N Al N Al N Al N Al N Al N Al N Al N Al N Al N Al N Al N Al N Al N Al N Al N Al N Al N Al N Al N Al N Al N Al N Al N Al N Al N Al N Al N Al N Al N Al N Al N Al N Al N Al N Al N Al N Al N Al N Al N Al N Al N Al N Al N Al N Al N Al N Al N Al N Al N Al N Al N Al N Al N Al N Mg Mg Mg O O O O O O O O Nb Nb Nb Nb Nb Nb O O O O O O Nb Nb Nb Nb Nb Nb O O O O O O O O Mg Mg Mg Mg Mg Mg O O O O O O O O Nb Nb Nb Nb Nb Nb O O O O O O Nb Nb Nb Nb Nb Nb O O O O O O O O Mg Mg Mg Mg Mg Mg O O O O O O O O Nb Nb Nb Nb Nb Nb O O O O O O Nb Nb Nb Nb Nb Nb O O O O O O O O Mg Mg Mg", "substrate_atoms": 112, "positions_from_the_learned_potential_A": [[3.1, 4.84, 6.87], [3.1, 3.09, 6.67], [1.55, 2.5, 7.44], [1.55, 0.6, 7.5], [1.55, 4.95, 9.35], [1.55, 3.06, 9.31], [6.2, 2.49, 10.2], [6.2, 0.59, 10.2], [3.1, 4.96, 12.0], [3.1, 3.07, 12.0], [1.55, 2.48, 12.89], [1.55, 0.58, 12.89], [1.55, 4.96, 14.68], [1.55, 3.07, 14.68], [0.0, 2.48, 15.58], [0.0, 0.58, 15.58], [3.1, 4.96, 17.37], [3.1, 3.07, 17.37], [1.55, 2.48, 18.26], [1.55, 0.58, 18.26], [1.55, 4.95, 20.01], [1.55, 3.06, 20.08], [0.0, 2.46, 20.99], [6.2, 0.58, 20.91], [3.06, 4.99, 22.62], [3.11, 3.09, 22.86], [1.55, 2.34, 23.68], [1.55, 0.56, 23.5], [3.1, 9.81, 6.87], [3.1, 8.06, 6.67], [1.55, 7.48, 7.44], [1.55, 5.58, 7.5], [1.55, 9.92, 9.35], [1.55, 8.04, 9.31], [6.2, 7.46, 10.2], [6.2, 5.56, 10.2], [3.1, 9.94, 12.0], [3.1, 8.04, 12.0], [1.55, 7.45, 12.89], [1.55, 5.55, 12.89], [1.55, 9.94, 14.68], [1.55, 8.04, 14.68], [0.0, 7.45, 15.58], [0.0, 5.55, 15.58], [3.1, 9.94, 17.37], [3.1, 8.04, 17.37], [1.55, 7.45, 18.26], [1.55, 5.55, 18.26], [1.55, 0.0, 20.05], [1.55, 8.05, 20.06], [0.01, 7.45, 20.97], [0.02, 5.55, 20.86], [3.06, 9.92, 22.71], [3.09, 8.04, 22.81], [1.55, 7.47, 23.74], [1.55, 5.61, 23.51], [6.2, 4.84, 6.87], [6.2, 3.09, 6.67], [4.65, 2.5, 7.44], [4.65, 0.6, 7.5], [4.65, 4.95, 9.35], [4.65, 3.06, 9.31], [3.1, 2.49, 10.2], [3.1, 0.59, 10.2], [6.2, 4.96, 12.0], [6.2, 3.07, 12.0], [4.65, 2.48, 12.89], [4.65, 0.58, 12.89], [4.65, 4.96, 14.68], [4.65, 3.07, 14.68], [3.1, 2.48, 15.58], [3.1, 0.58, 15.58], [6.2, 4.96, 17.37], [6.2, 3.07, 17.37], [4.65, 2.48, 18.26], [4.65, 0.58, 18.26], [4.65, 4.96, 20.04], [4.65, 3.06, 20.09], [3.1, 2.46, 20.99], [3.11, 0.58, 20.91], [0.05, 4.99, 22.62], [6.2, 3.09, 22.86], [4.66, 2.31, 23.64], [4.65, 0.53, 23.47], [6.2, 9.81, 6.87], [6.2, 8.06, 6.67], [4.65, 7.48, 7.44], [4.65, 5.58, 7.5], [4.65, 9.92, 9.35], [4.65, 8.04, 9.31], [3.1, 7.46, 10.2], [3.1, 5.56, 10.2], [6.2, 9.94, 12.0], [6.2, 8.04, 12.0], [4.65, 7.45, 12.89], [4.65, 5.55, 12.89], [4.65, 9.94, 14.68], [4.65, 8.04, 14.68], [3.1, 7.45, 15.58], [3.1, 5.55, 15.58], [6.2, 9.94, 17.37], [6.2, 8.04, 17.37], [4.65, 7.45, 18.26], [4.65, 5.55, 18.26], [4.65, 9.93, 20.05], [4.65, 8.03, 20.07], [3.09, 7.45, 20.96], [3.08, 5.56, 20.86], [0.04, 9.92, 22.71], [0.01, 8.04, 22.81], [4.65, 7.4, 23.58], [4.65, 5.62, 23.28], [1.56, 1.46, 47.09], [1.56, 7.95, 46.18], [4.66, 2.91, 46.29], [6.12, 7.21, 45.71], [1.56, 9.81, 45.82], [3.2, 7.21, 45.71], [2.95, 2.21, 45.81], [4.66, 4.68, 45.64], [0.17, 2.21, 45.81], [4.66, 9.81, 45.55], [1.56, 4.78, 45.56], [0.13, 0.62, 44.46], [4.66, 7.94, 44.52], [2.99, 0.62, 44.46], [3.23, 5.58, 44.53], [1.56, 2.98, 44.44], [6.09, 5.58, 44.53], [4.66, 1.42, 43.32], [0.01, 8.84, 43.32], [3.1, 8.85, 43.32], [1.56, 6.37, 43.31], [3.1, 3.88, 43.31], [0.01, 3.88, 43.31], [6.09, 7.12, 42.17], [1.55, 9.75, 42.17], [3.23, 7.12, 42.17], [2.98, 2.16, 42.15], [4.66, 4.79, 42.18], [0.13, 2.16, 42.15], [1.56, 7.92, 40.95], [4.66, 2.95, 40.95], [0.14, 0.56, 40.85], [4.66, 7.93, 40.88], [2.97, 0.56, 40.86], [3.24, 5.53, 40.85], [1.56, 2.96, 40.88], [6.08, 5.54, 40.86], [4.65, 9.73, 40.13], [1.55, 4.76, 40.13], [1.56, 1.39, 39.56], [4.66, 6.36, 39.56], [1.56, 7.97, 38.99], [4.66, 3.0, 38.99], [6.08, 7.2, 38.27], [1.56, 9.77, 38.24], [3.24, 7.19, 38.27], [2.98, 2.22, 38.27], [4.66, 4.8, 38.24], [0.14, 2.22, 38.27], [4.65, 9.78, 38.18], [1.55, 4.81, 38.18], [0.13, 0.62, 36.97], [4.66, 7.95, 36.96], [2.97, 0.64, 36.96], [3.23, 5.59, 36.97], [1.56, 2.98, 36.96], [6.07, 5.61, 36.96], [4.66, 1.39, 35.81], [0.0, 8.85, 35.8], [3.11, 8.85, 35.8], [1.56, 6.36, 35.81], [3.1, 3.88, 35.8], [0.01, 3.88, 35.8], [6.08, 7.13, 34.65], [1.55, 9.75, 34.66], [3.25, 7.12, 34.65], [2.98, 2.16, 34.65], [4.65, 4.78, 34.66], [0.14, 2.15, 34.65], [1.56, 7.92, 33.43], [4.66, 2.95, 33.43], [0.14, 0.56, 33.34], [4.66, 7.93, 33.37], [2.97, 0.56, 33.34], [3.24, 5.53, 33.34], [1.56, 2.96, 33.37], [6.08, 5.54, 33.34], [4.65, 9.73, 32.62], [1.55, 4.76, 32.62], [1.56, 1.39, 32.05], [4.66, 6.36, 32.05], [1.56, 7.97, 31.48], [4.66, 3.0, 31.48], [6.08, 7.2, 30.76], [1.56, 9.77, 30.73], [3.24, 7.19, 30.76], [2.98, 2.22, 30.76], [4.66, 4.8, 30.73], [0.14, 2.22, 30.76], [4.65, 9.78, 30.67], [1.55, 4.81, 30.67], [0.13, 0.62, 29.44], [4.66, 7.94, 29.4], [2.99, 0.62, 29.44], [3.22, 5.62, 29.49], [1.56, 2.95, 29.42], [6.1, 5.62, 29.49], [4.66, 1.42, 28.27], [0.02, 8.81, 28.28], [3.09, 8.81, 28.29], [1.55, 6.37, 28.25], [3.1, 3.84, 28.36], [0.01, 3.84, 28.36], [6.07, 7.09, 27.05], [1.56, 9.71, 27.07], [3.25, 7.09, 27.05], [2.97, 2.12, 27.04], [4.66, 4.74, 27.4], [0.15, 2.12, 27.04], [1.55, 7.75, 25.66], [4.66, 2.83, 25.53], [0.03, 0.44, 26.04], [4.66, 7.75, 25.54], [3.08, 0.45, 26.04], [3.25, 5.35, 26.04], [1.56, 2.86, 25.59], [6.07, 5.35, 26.04], [4.66, 9.72, 25.26], [1.56, 4.85, 25.31], [4.66, 4.67, 24.86]], "relaxed_positions_A": [[3.1, 4.84, 6.87], [3.1, 3.09, 6.67], [1.55, 2.5, 7.44], [1.55, 0.6, 7.5], [1.55, 4.95, 9.35], [1.55, 3.06, 9.31], [6.2, 2.49, 10.2], [6.2, 0.59, 10.2], [3.1, 4.96, 12.0], [3.1, 3.07, 12.0], [1.55, 2.48, 12.89], [1.55, 0.58, 12.89], [1.55, 4.96, 14.68], [1.55, 3.07, 14.68], [0.0, 2.48, 15.58], [0.0, 0.58, 15.58], [3.1, 4.96, 17.37], [3.1, 3.07, 17.37], [1.55, 2.48, 18.26], [1.55, 0.58, 18.26], [1.55, 4.95, 20.01], [1.55, 3.06, 20.09], [0.0, 2.46, 20.99], [6.2, 0.58, 20.92], [3.06, 5.0, 22.64], [3.11, 3.09, 22.87], [1.55, 2.35, 23.69], [1.55, 0.58, 23.51], [3.1, 9.81, 6.87], [3.1, 8.06, 6.67], [1.55, 7.48, 7.44], [1.55, 5.58, 7.5], [1.55, 9.92, 9.35], [1.55, 8.04, 9.31], [6.2, 7.46, 10.2], [6.2, 5.56, 10.2], [3.1, 9.94, 12.0], [3.1, 8.04, 12.0], [1.55, 7.45, 12.89], [1.55, 5.55, 12.89], [1.55, 9.94, 14.68], [1.55, 8.04, 14.68], [0.0, 7.45, 15.58], [0.0, 5.55, 15.58], [3.1, 9.94, 17.37], [3.1, 8.04, 17.37], [1.55, 7.45, 18.26], [1.55, 5.55, 18.26], [1.55, 0.0, 20.05], [1.55, 8.05, 20.07], [0.01, 7.45, 20.97], [0.02, 5.56, 20.87], [3.06, 9.92, 22.72], [3.08, 8.04, 22.82], [1.55, 7.47, 23.77], [1.55, 5.6, 23.53], [6.2, 4.84, 6.87], [6.2, 3.09, 6.67], [4.65, 2.5, 7.44], [4.65, 0.6, 7.5], [4.65, 4.95, 9.35], [4.65, 3.06, 9.31], [3.1, 2.49, 10.2], [3.1, 0.59, 10.2], [6.2, 4.96, 12.0], [6.2, 3.07, 12.0], [4.65, 2.48, 12.89], [4.65, 0.58, 12.89], [4.65, 4.96, 14.68], [4.65, 3.07, 14.68], [3.1, 2.48, 15.58], [3.1, 0.58, 15.58], [6.2, 4.96, 17.37], [6.2, 3.07, 17.37], [4.65, 2.48, 18.26], [4.65, 0.58, 18.26], [4.65, 4.97, 20.04], [4.65, 3.07, 20.09], [3.1, 2.46, 20.99], [3.1, 0.58, 20.92], [0.04, 5.0, 22.64], [6.19, 3.09, 22.87], [4.65, 2.29, 23.64], [4.65, 0.51, 23.48], [6.2, 9.81, 6.87], [6.2, 8.06, 6.67], [4.65, 7.48, 7.44], [4.65, 5.58, 7.5], [4.65, 9.92, 9.35], [4.65, 8.04, 9.31], [3.1, 7.46, 10.2], [3.1, 5.56, 10.2], [6.2, 9.94, 12.0], [6.2, 8.04, 12.0], [4.65, 7.45, 12.89], [4.65, 5.55, 12.89], [4.65, 9.94, 14.68], [4.65, 8.04, 14.68], [3.1, 7.45, 15.58], [3.1, 5.55, 15.58], [6.2, 9.94, 17.37], [6.2, 8.04, 17.37], [4.65, 7.45, 18.26], [4.65, 5.55, 18.26], [4.65, 9.94, 20.05], [4.65, 8.03, 20.08], [3.09, 7.45, 20.97], [3.08, 5.55, 20.87], [0.04, 9.92, 22.72], [0.02, 8.04, 22.82], [4.65, 7.4, 23.58], [4.65, 5.63, 23.3], [1.55, 1.46, 47.09], [1.55, 7.94, 46.18], [4.66, 2.91, 46.29], [6.11, 7.21, 45.71], [1.55, 9.81, 45.82], [3.2, 7.21, 45.71], [2.94, 2.2, 45.81], [4.66, 4.68, 45.64], [0.17, 2.2, 45.81], [4.66, 9.81, 45.55], [1.55, 4.78, 45.57], [0.12, 0.62, 44.46], [4.66, 7.93, 44.52], [2.99, 0.62, 44.46], [3.23, 5.58, 44.53], [1.56, 2.98, 44.44], [6.09, 5.58, 44.53], [4.65, 1.42, 43.33], [0.0, 8.84, 43.32], [3.1, 8.84, 43.32], [1.55, 6.37, 43.31], [3.09, 3.88, 43.31], [0.01, 3.88, 43.31], [6.09, 7.12, 42.17], [1.55, 9.75, 42.17], [3.23, 7.12, 42.17], [2.98, 2.16, 42.15], [4.65, 4.79, 42.18], [0.13, 2.16, 42.15], [1.56, 7.92, 40.95], [4.66, 2.95, 40.95], [0.13, 0.56, 40.85], [4.66, 7.93, 40.88], [2.97, 0.56, 40.86], [3.23, 5.53, 40.85], [1.56, 2.95, 40.88], [6.07, 5.53, 40.86], [4.65, 9.73, 40.13], [1.55, 4.76, 40.13], [1.56, 1.39, 39.56], [4.66, 6.36, 39.56], [1.56, 7.97, 38.99], [4.66, 3.0, 38.99], [6.07, 7.19, 38.27], [1.56, 9.77, 38.24], [3.24, 7.19, 38.27], [2.97, 2.22, 38.27], [4.66, 4.8, 38.24], [0.14, 2.22, 38.27], [4.65, 9.78, 38.18], [1.55, 4.8, 38.18], [0.13, 0.62, 36.97], [4.66, 7.95, 36.96], [2.97, 0.64, 36.96], [3.23, 5.59, 36.97], [1.56, 2.97, 36.96], [6.07, 5.61, 36.96], [4.66, 1.39, 35.81], [-0.0, 8.85, 35.81], [3.11, 8.85, 35.81], [1.56, 6.36, 35.81], [3.1, 3.88, 35.81], [0.01, 3.88, 35.81], [6.08, 7.13, 34.65], [1.55, 9.75, 34.66], [3.24, 7.12, 34.65], [2.98, 2.16, 34.65], [4.65, 4.78, 34.66], [0.14, 2.15, 34.65], [1.56, 7.92, 33.44], [4.66, 2.95, 33.44], [0.13, 0.56, 33.34], [4.66, 7.93, 33.37], [2.97, 0.56, 33.35], [3.23, 5.53, 33.34], [1.56, 2.95, 33.37], [6.07, 5.53, 33.35], [4.65, 9.73, 32.62], [1.55, 4.76, 32.62], [1.56, 1.39, 32.05], [4.66, 6.36, 32.05], [1.56, 7.97, 31.48], [4.66, 3.0, 31.48], [6.07, 7.19, 30.76], [1.56, 9.77, 30.73], [3.24, 7.19, 30.76], [2.97, 2.22, 30.76], [4.66, 4.8, 30.73], [0.14, 2.22, 30.76], [4.65, 9.78, 30.67], [1.55, 4.8, 30.67], [0.12, 0.62, 29.44], [4.65, 7.94, 29.4], [2.98, 0.62, 29.44], [3.2, 5.62, 29.49], [1.55, 2.94, 29.43], [6.1, 5.62, 29.49], [4.65, 1.41, 28.28], [0.02, 8.79, 28.3], [3.09, 8.79, 28.3], [1.55, 6.34, 28.26], [3.1, 3.83, 28.38], [0.01, 3.83, 28.38], [6.06, 7.07, 27.06], [1.55, 9.72, 27.11], [3.25, 7.07, 27.06], [2.96, 2.11, 27.04], [4.65, 4.7, 27.41], [0.15, 2.11, 27.04], [1.55, 7.74, 25.69], [4.65, 2.78, 25.52], [0.04, 0.44, 26.05], [4.65, 7.75, 25.59], [3.06, 0.44, 26.05], [3.25, 5.32, 26.06], [1.55, 2.86, 25.6], [6.05, 5.32, 26.06], [4.65, 9.73, 25.29], [1.55, 4.84, 25.34], [4.65, 4.61, 24.86]], "largest_force_eV_per_A": 0.011}, "notes_on_the_results": {"warnings": ["Alone, the slab of Mg₃Nb₆O₁₁ has states deep in its gap, as a face that isn't fully reconstructed does. Its bare levels, the dipole and the work may therefore be far from a real surface's, and so may the line-up where the crystals hardly bond.", "The joined cell has next to no gap in r²SCAN, so the offsets depend on how the states there are filled.", "The joined cell has rearranged, moving an atom of Mg in Mg₃Nb₆O₁₁ by 1.8 Å, and another search could end elsewhere."]}, "run_times": ["structure search with the learned potential PET-MAD and D3 (232 atoms): 714 s on 16 vCPUs (AMD EPYC).", "r²SCAN+rVV10 potentials and edges of a bulk crystal in our DFT code, 2 runs (4 to 20 atoms): 4 to 6 s each on 16 vCPUs (AMD EPYC).", "HSE06 band edges of a bulk crystal in our DFT code, 2 runs (4 to 20 atoms): 8 to 12 s each on 16 vCPUs (AMD EPYC, Intel Xeon).", "r²SCAN+rVV10 relaxation of a slab in our DFT code, 3 runs (112 to 232 atoms): 92 to 1,033 s each on 16 vCPUs (Intel Xeon).", "r²SCAN+rVV10 single point of a slab in our DFT code, 3 runs (112 to 232 atoms): 39 to 309 s each on 16 vCPUs (Intel Xeon)."]}